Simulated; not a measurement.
{"series": "Adsorption of compounds of Al on β-Si₃N₄(0001) with 6.0 Si–H and 6.0 NH per nm²", "what_changes": "the ligands", "about": "These values are gathered from the members' own records, and the series may have further members that aren't given here. A pair of members is compared in the methods that have both. The methods disagree on it if two put it in opposite orders, each by more than any stated margin, and it's otherwise too close to tell if one is within that margin. Signs are counted likewise. A percentage is null where the mean size is within the margin. Agreement between methods doesn't show that they're right.", "quantities": [{"quantity": "adsorption energy, in eV", "methods_and_checks": ["Plane-wave PAW DFT, with one adsorbate in a periodic slab's cell. A learned potential proposed the poses, r²SCAN+rVV10 relaxed the best, and the other functionals took its lowest structure, which they relaxed again on metals and left as it was elsewhere, so another form may be lower in them. Each value is for the lowest structure found in which the adsorbate stays whole, counted from the clean slab and the free adsorbate, and is negative for binding. A member that reacted in every start, or in effect in its lowest structure, is missing. Reactions weren't searched for and no barrier was calculated, so a member with no remark on a lower product may be only metastable too. Members can also differ in their cell, as each one's coverage shows, and unlike surfaces in their slab's thickness and in how fully they're ended."], "members": [{"member": "AlCl3", "note": "0.7 per nm²; Al bonded to the surface's N at 2.03 Å, hydrogen-bonded; counted from the monomer, though its vapour can be largely dimers; its class is unchecked against measurements", "r²SCAN+rVV10": -1.58, "rev-vdW-DF2": -1.46, "RPBE-D3": -1.51, "HSE06-D3": -1.78, "ωB97M-V": -1.66}, {"member": "AlMe2Cl", "note": "0.7 per nm²; Al bonded to the surface's N at 2.13 Å, hydrogen-bonded; counted from the monomer, though its vapour can be largely dimers; its class is unchecked against measurements", "r²SCAN+rVV10": -1.14, "rev-vdW-DF2": -1.02, "RPBE-D3": -1.06, "HSE06-D3": -1.28, "ωB97M-V": -1.21}, {"member": "AlMe3", "note": "0.7 per nm²; Al bonded to the surface's N at 2.19 Å; counted from the monomer, though its vapour can be largely dimers; its class is unchecked against measurements", "r²SCAN+rVV10": -0.99, "rev-vdW-DF2": -0.87, "RPBE-D3": -0.9, "HSE06-D3": -1.1, "ωB97M-V": -1.06}], "agreement": {"margin": 0.05, "all methods": {"on_each_member's_sign": {"agree": 3, "disagree": 0}, "on_each_pair's_order": {"agree": 3, "disagree": 0}}, "rev-vdW-DF2 against r²SCAN+rVV10": {"on_each_member's_sign": {"agree": 3, "disagree": 0}, "on_each_pair's_order": {"agree": 3, "disagree": 0}, "mean_difference": 0.12, "mean_absolute_difference_as_percent_of_the_mean_size": 9.7, "mean_absolute_difference_in_changes_between_members_as_percent_of_their_mean_size": 0.0}, "RPBE-D3 against r²SCAN+rVV10": {"on_each_member's_sign": {"agree": 3, "disagree": 0}, "on_each_pair's_order": {"agree": 3, "disagree": 0}, "mean_difference": 0.08, "mean_absolute_difference_as_percent_of_the_mean_size": 6.5, "mean_absolute_difference_in_changes_between_members_as_percent_of_their_mean_size": 3.4}, "HSE06-D3 against r²SCAN+rVV10": {"on_each_member's_sign": {"agree": 3, "disagree": 0}, "on_each_pair's_order": {"agree": 3, "disagree": 0}, "mean_difference": -0.15, "mean_absolute_difference_as_percent_of_the_mean_size": 12.1, "mean_absolute_difference_in_changes_between_members_as_percent_of_their_mean_size": 15.3}, "ωB97M-V against r²SCAN+rVV10": {"on_each_member's_sign": {"agree": 3, "disagree": 0}, "on_each_pair's_order": {"agree": 3, "disagree": 0}, "mean_difference": -0.0733, "mean_absolute_difference_as_percent_of_the_mean_size": 5.9, "mean_absolute_difference_in_changes_between_members_as_percent_of_their_mean_size": 1.7}}}]}